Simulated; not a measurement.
{"formula": "Ra2AlCmO5", "space_group": "P2_1/m", "property": "effective masses", "method": {"name": "r²SCAN without spin–orbit coupling or phonons, as the bare bands' conductivity masses, averaged over each edge's carriers at 300 K", "program": "The DFT code and BoltzTraP2 26.3.1"}, "notes": ["A carrier's mass is the harmonic mean over directions.", "The distance to the next band is the least at one k-point, among the states within 0.1 eV of the edge.", "The moments are held in their order, which a real crystal may have lost at 300 K. Another order, even of nearly the same energy, can halve or double a heavy mass.", "Values are capped at 50 mₑ. A heavier mass is only rough, and the interpolation's noise can make it far too light.", "In reality an actinide's 5f bands are much changed by spin–orbit coupling and by correlation, which are left out, so the figures for any edge that is made of them are only a rough guide.", "The remaining notes are on the crystal's structure and ground state.", "Nearly all the compounds of Cm and Ra from which the hull is built are copies of like elements' compounds, so a missing competing phase is likelier than usual.", "The gap in r²SCAN is typically 20 to 30% too narrow, by our tests.", "With spin–orbit coupling a gap in r²SCAN is usually too narrow, so it needn't be nearer the real one than the gap without.", "r²SCAN can choose the wrong magnetic order, or give one to a crystal that really has none."], "caution": "Some of these results are doubtful; see the notes after them.", "values": {"electron_mass_mₑ": 0.38, "electron_masses_by_direction_mₑ": {"at 5° from [101]": 0.29, "along b": 0.42, "at 4° from [10−1]": 0.48}, "electron_density_of_states_mass_mₑ": 0.38, "effective_density_of_conduction_states_at_300_K_per_cm3": 5.8e+18, "conduction_bottom_at": "Γ", "distance_to_the_next_conduction_band_of_its_spin_eV": 1.04, "hole_mass_mₑ": 9.4, "hole_masses_by_direction_mₑ": {"along b": 3.7, "at 10° from [10−1]": 26, "at 9° from [101]": "over 50"}, "hole_density_of_states_mass_mₑ": 8.8, "effective_density_of_valence_states_at_300_K_per_cm3": 6.5e+20, "valence_top_at": "Γ", "distance_to_the_next_valence_band_of_its_spin_eV": 0.06}, "structure": {"cell": {"a": 7.445, "b": 6.223, "c": 7.625, "beta": 117.72}, "sites": [["Ra", "2e", 0.1652, 0.25, 0.3655], ["Ra", "2e", 0.6257, 0.25, 0.8836], ["Al", "2e", 0.6669, 0.25, 0.3375], ["Cm", "2e", 0.1065, 0.25, 0.8527], ["O", "2a", 0, 0, 0], ["O", "2e", 0.4027, 0.25, 0.1733], ["O", "2e", 0.7457, 0.25, 0.5946], ["O", "4f", 0.2349, 0.5185, 0.7254]], "relaxed_in": "r²SCAN", "starting_structure": "a guess, made by putting other elements into another crystal's structure, with its cell estimated from like compounds, by learned potentials and a fit to DFT's volumes"}, "ground_state": {"method": "r²SCAN", "program": "dft", "energy_above_hull_meV_per_atom": 0, "magnetic_order": "antiferromagnetic"}, "notes_on_the_results": {"notes": ["Holes, whose edge lies at Γ: 3.74 mₑ along b, 26.2 at 10° from [10−1] and 74 at 9° from [101], with a harmonic mean of 9.40. Their density-of-states mass, with all bands and valleys, is 8.79 mₑ. At the edge's own wavevector, the next band of its spin lies 0.13 eV lower. Among the states within 0.1 eV of the edge, that vertical distance falls to about 0.06 eV.", "The remaining notes are on the crystal's structure and ground state.", "The crystal's relaxation began in space group P2_1 with 18 atoms in the primitive cell, and ended within 0.03 Å of the higher symmetry of space group P2_1/m."], "on_the_method": {"known_error": "We have no test on magnets or on bands as narrow as its holes', whose masses depend strongly on the functional, and whose real carriers often hop as small polarons."}}, "run_times": {"this_property": ["r²SCAN single point with band energies, 6 runs (18 atoms, 120 k-points, spin-polarised): from 2.0 min (bands at 65 k-points) to 6.9 min (bands at 320 k-points) on 16 vCPUs (Intel Xeon), summing to 22 min.", "BoltzTraP2, band interpolation and Boltzmann transport (18 atoms, 8 bands, 381 irreducible k-points): 24 s on 4 vCPUs (AMD EPYC).", "Together these used 6.0 vCPU-hours."]}}